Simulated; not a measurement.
{"formula": "Ra3EuTa2O9", "space_group": "P-3m1", "property": "Bader charges", "method": {"name": "r²SCAN, with Bader's analysis of the density", "program": "our DFT code", "known_error": "In our tests on over 100 crystals, our DFT code's and VASP's mean charges of an element differed by 0.01 e in the median, and by about 0.3 e at most, in perchlorates, where our DFT code's match a calculation with all the electrons."}, "notes": ["Sites are numbered by element in the order of the structure's list, and are given only where an element's atoms differ by 0.05 e or more.", "A Bader charge is not an oxidation state: in a salt it's usually smaller, and in an alloy it also counts how the atoms share the space.", "Our own script averages the atoms' charges, and gives any maximum of the density on a bond between two like atoms of a non-metal or metalloid to those atoms.", "Electrons between the atoms, as in an electride, count as an atom's unless the density has a maximum there.", "The values leave out spin–orbit coupling.", "The remaining notes are on the crystal's structure and ground state.", "Nearly all the compounds of Ra from which the hull is built are copies of like elements' compounds, so a missing competing phase is likelier than usual.", "r²SCAN can make the volume of a compound of divalent Eu 5% too small.", "r²SCAN can choose the wrong magnetic order in a metal."], "caution": "The crystal's structure or ground state is in some doubt; see the notes after the results.", "values": {"mean_charges_e": {"Ra": 1.62, "Eu": 1.68, "Ta": 2.92, "O": -1.37}, "charges_of_unlike_sites_e": {"O1": -1.41, "O2": -1.36}, "mean_basin_volumes_Å3": {"Ra": 25.7, "Eu": 15.9, "Ta": 9.3, "O": 13.8}}, "structure": {"cell": {"a": 6.034, "c": 7.488}, "sites": [["Ra", "1a", 0, 0, 0], ["Ra", "2d", "1/3", "2/3", 0.3278], ["Eu", "1b", 0, 0, 0.5], ["Ta", "2d", "1/3", "2/3", 0.8368], ["O", "3e", 0.5, 0, 0], ["O", "6i", 0.1803, 0.8197, 0.6934]], "relaxed_in": "r²SCAN", "starting_structure": "a guess, made by putting other elements into another crystal's structure, with its cell estimated from like compounds, by learned potentials and a fit to DFT's volumes"}, "ground_state": {"method": "r²SCAN", "program": "our DFT code", "energy_above_hull_meV_per_atom": 0, "magnetic_order": "ferromagnetic", "kind_of_order_is_decided_in_this_method": false}, "notes_on_the_results": {"notes": ["The remaining notes are on the crystal's structure and ground state.", "The magnetic order is undecided, since the lowest states are too close to rank with confidence.", "r²SCAN puts europium's filled 4f states too high, which often closes a gap, and then makes its magnetic order unreliable. In that functional the crystal's electrons nearly fill whole bands, so the real one may well be a semiconductor.", "Spin–orbit coupling takes the ground state's density of states at the Fermi level from 0.17 to 0.04 per eV per atom."]}, "run_times": {"this_property": ["Our DFT code, r²SCAN single point with Bader charges (15 atoms, 8×8×8 k-mesh, spin-polarised): 90 s on 16 vCPUs (Intel Xeon)."]}}